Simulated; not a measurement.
{"formula": "LaAgP2Se6", "space_group": "P-31c", "property": "orbital make-up of the electronic states", "method": {"name": "r²SCAN+rVV10, with Löwdin's projections of the states", "program": "our DFT code", "known_error": "In our tests on 61 crystals, our DFT code and VASP agreed within 0.05 eV on a centre and 1 point on a share nine times in ten, but another choice of orbitals often changes a share by 10 to 60% of itself, and typically moves a centre by 0.1 eV, or by 0.3 for an early metal's d and 0.7 for a metal's p."}, "notes": ["Our DFT code projects the states on free atoms' orbitals, made orthogonal by Löwdin's method, and our own script averages over energy, so counts and shares are approximate.", "A shell's centre is the mean energy of the middle 80% of its filled states, over all its element's atoms, and its marks are the means around their 10% and 90% points. Its count includes its share of the bonds, so a formally empty shell has one too.", "Energies are from the valence-band top, and states are counted down to −12 eV, or −17 for La 5d, P 3p and Se 4p. A shell may have gaps between its marks, so its centre is a mean and needn't be a level. Weight in a distant band can pull a mark far out, and the centre too.", "The shares of the highest filled and the lowest empty state are means over any states that are degenerate with them. Those within 0.3 eV can differ, since a flatter band nearby can outweigh that state.", "The rest of the states lies in shells that aren't named, such as most elements' outer s, or in no orbital, as between the atoms. Most metals' empty p shells aren't projected on, so their neighbours' counts and shares take in part of that weight.", "The d shell of La is wide enough to take in part of the neighbours' states, so its weight in the filled states can be too high.", "The f shell of La is empty in the free atom, so its count is mixed in from other states, and its weight in the filled states depends much on the projection.", "r²SCAN puts the empty f levels of La too low, so their share of the lowest empty states can be too high.", "These states are calculated without spin–orbit coupling, which would split Se 4p.", "The remaining notes are on the crystal's structure and ground state.", "r²SCAN+rVV10 puts Cu's and Ag's filled d levels too high, so such a compound's gap is typically 0.6 to 1.1 eV too narrow, and can close."], "values": {"filled_shells": {"Ag 4d": {"electrons_per_atom": 9.9, "centre_eV": -3.05, "lower_mark_eV": -3.6, "upper_mark_eV": -1.4}, "La 5d": {"electrons_per_atom": 1.7, "centre_eV": null, "lower_mark_eV": null, "upper_mark_eV": -0.8}, "La 4f": {"electrons_per_atom": 0.2, "centre_eV": -1.26, "lower_mark_eV": -3.6, "upper_mark_eV": -0.2}, "P 3p": {"electrons_per_atom": 3.0, "centre_eV": null, "lower_mark_eV": null, "upper_mark_eV": -2.9}, "Se 4p": {"electrons_per_atom": 4.5, "centre_eV": -2.38, "lower_mark_eV": -5.7, "upper_mark_eV": -0.5}}, "shares_within_0.3_eV_of_the_valence_band_top_percent": {"Se 4p": 75, "Ag 4d": 17, "La 5d": 2, "P 3p": 2, "La 4f": 1, "the rest": 3}, "shares_within_0.3_eV_of_the_conduction_band_bottom_percent": {"La 5d": 40, "Se 4p": 23, "P 3p": 11, "La 4f": 7, "Ag 4d": 2, "the rest": 17}, "shares_of_the_highest_filled_state_percent": {"Se 4p": 77, "Ag 4d": 17, "La 4f": 1, "La 5d": 1, "P 3p": 1, "the rest": 3}, "shares_of_the_lowest_empty_state_percent": {"La 5d": 44, "Se 4p": 22, "P 3p": 11, "La 4f": 3, "Ag 4d": 2, "the rest": 17}}, "structure": {"cell": {"a": 6.751, "c": 13.72}, "sites": [["Ag", "2c", "1/3", "2/3", 0.25], ["La", "2a", 0, 0, 0.25], ["P", "4f", "1/3", "2/3", 0.6668], ["Se", "12i", 0.0162, 0.3668, 0.618]], "relaxed_in": "r²SCAN+rVV10", "starting_structure": "a guess, made by putting other elements into another crystal's structure, and relaxing or resizing it with learned potentials"}, "ground_state": {"method": "r²SCAN+rVV10", "program": "our DFT code", "energy_above_hull_meV_per_atom": 53, "magnetic_order": "none"}, "notes_on_the_results": {"notes": ["Part of La 5d lies far down, among the s bands, which pull its lower mark down to −11.3 eV, and can pull its centre too, which comes out at −3.14 eV, so neither is given as a value.", "Part of P 3p lies far down, among the s bands, which pull its lower mark down to −13.0 eV, and can pull its centre too, which comes out at −6.52 eV, so neither is given as a value."]}, "run_times": {"this_property": ["Our DFT code, r²SCAN+rVV10 single point with density of states (20 atoms, 75 k-points, 400-point k-mesh for the density of states): 39 s on 16 vCPUs (AMD EPYC)."]}}